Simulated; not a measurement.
{"material": "P-3m1 CaMg₂As₂(10-11) on P-4m2 InGaP₂(100) [zincblende (110)]", "family": "junctions of semiconductors and insulators", "design": {"substrate": "InGaP2", "film": "CaMg2As2", "fit": 1}, "method": "One abrupt interface between two stoichiometric slabs in vacuum, at 0 K, with the film strained to the substrate. Indices are on the axes of each space group's standard setting. Each crystal was relaxed beforehand in r²SCAN+rVV10 in VASP. The learned potential PET-MAD ranked its faces and endings, and with D3 chose the arrangement, and but for magnetic metals and some other magnets set the film's thinning and inner displacements and each slab's far face, which DFT holds as they are. r²SCAN+rVV10 in our DFT code (PAW, 480 eV, dipole correction) relaxed up to 6 Å on each side of the interface, and the same atoms of each slab alone, for up to three pairs of endings. The values are those of the pair with the highest work of separation less the cost of its two cuts, which is the potential's less what the bare slabs gain in DFT. Band edges are those of the unstrained bulk crystals in HSE06, plus any spin–orbit shift from r²SCAN in VASP, lined up by the atoms' potentials in each slab's middle, and followed to the interface along any field there.", "check_against_measurements": {"summary": "The valence offsets were compared with published measurements on 103 pairs, whatever face was measured, and the conduction offsets on 40, many of them derived from measured gaps. They were 0.91 and 0.93 eV off (root mean square). Half of the valence offsets were within 0.38 eV, but 19 missed by over 1 eV, and the worst by 3.9 eV. Sorted afterwards, those with a face that is said to be made neutral by a partly filled plane, or with a warning of a field, did no better than predicting no change, and those with a gap of over 6 eV were about 1.2 eV off. The work and the dipole are unchecked. About a fifth of the library was added after this comparison: most of its magnets, ordered alloys and semimetals, every crystal of over 24 atoms, and those with Pr, Nd or a noble gas.", "properties": {"valence offset": {"bar": "missed, with a mean error in a change of 0.92 eV, against a bar of 0.35 and 1.76 for predicting no change", "least_change_taken_as_resolved": "0.95 eV"}, "conduction offset": {"bar": "missed, with a mean error in a change of 0.70 eV, against a bar of 0.35 and 1.42 for predicting no change", "least_change_taken_as_resolved": "0.95 eV"}}}, "warnings": ["Under this face, InGaP₂'s ordered cell has planes with unlike shares of In and Ga, where a random alloy's are alike. So its bare levels and the values belong to this ordering and ending, and needn't be the alloy's.", "InGaP₂ is a small ordered cell, which stands for a crystal whose mixed atoms are usually disordered. Its gap and band edges may differ from a random one's by a few tenths of an eV.", "Nothing tests how far the two crystals would react in time, or whether this interface could be grown. Other faces, endings or oxygen contents can give very different values."], "substrate": {"formula": "InGaP2", "space_group": "P-4m2", "lattice_lengths_A": [3.985, 3.985, 5.709], "face": "(100)", "cells_in_the_ending": 1, "outer_planes_before_relaxing": "InP, GaP at 2.0 Å", "on_the_relaxed_bare_face": "each element's outermost atom lies at a depth of 0.0 Å for P, 0.6 Å for In and 2.1 Å for Ga", "hse06_gap_eV": 1.78, "r2scan_rvv10_gap_without_spin_orbit_coupling_eV": 1.39, "spin_orbit_coupling_included": true, "bare_ionisation_energy_eV": 5.42, "bare_electron_affinity_eV": 3.64}, "film": {"formula": "CaMg2As2", "space_group": "P-3m1", "lattice_lengths_A": [4.335, 4.335, 7.099], "face": "(10-11)", "cells_in_the_ending": 1, "outer_planes_before_relaxing": "Mg, CaAs at 0.9 Å, As at 1.3 Å, Mg at 2.0 Å", "on_the_relaxed_bare_face": "each element's outermost atom lies at a depth of 0.0 Å for Mg, 0.4 Å for As and 0.8 Å for Ca", "note": "The lattice lengths are the unstrained crystal's, and the bare levels the strained film's.", "hse06_gap_eV": 1.84, "r2scan_rvv10_gap_without_spin_orbit_coupling_eV": 1.64, "spin_orbit_coupling_included": true, "bare_ionisation_energy_eV": 3.94, "bare_electron_affinity_eV": 2.1}, "fit": "4 cells of CaMg₂As₂(10-11) on 6 of InGaP₂(100), with [11-2-3] along [010], in 136.5 Å² and 264 atoms; the film is strained by +2.5% and −4.3% in the plane and +0.5% along its normal", "values": {"valence_offset_eV": 0.22, "conduction_offset_eV": 0.29, "work_of_separation_J_per_m2": 0.6, "shortest_distance_across_A": 2.51, "interface_dipole_eV": -1.25, "alignment": "staggered (type II), with the lower conduction edge in InGaP₂ and the higher valence edge in CaMg₂As₂"}, "standard_errors": {}, "definitions": {"valence_offset_eV": "The film's valence edge less the substrate's.", "conduction_offset_eV": "The film's conduction edge less the substrate's.", "work_of_separation_J_per_m2": "The energy to part the interface into two relaxed slabs, with the film still strained.", "shortest_distance_across_A": "The shortest distance between an atom of the substrate and one of the film.", "interface_dipole_eV": "How far joining raises the film's levels against the substrate's, from where a common vacuum level puts them."}, "search": ["the learned potential PET-MAD, with D3's dispersion, relaxed 32 placings of 2 pairs of endings, and has a work of separation of 0.62 J/m² for this one", "InGaP₂ ends, before relaxing and in one cell of its face, in InP, GaP at 2.0 Å", "CaMg₂As₂ ends, before relaxing and in one cell of its face, in Mg, CaAs at 0.9 Å, As at 1.3 Å, Mg at 2.0 Å", "InGaP₂'s indices are on its ordered cell's axes, and its (100) is the (110) face of its parent zincblende"], "other_endings": ["in the same DFT with InGaP₂ ending in GaP, InP at 2.0 Å, which ranks 0.16 J/m² behind: valence offset +1.11 eV, conduction offset +1.17 eV, dipole −0.71 eV and work of separation 0.43 J/m², with a bare ionisation energy of 5.76 eV for InGaP₂ and Mg–P nearest across (its joined cell's furthest atom, of Ga, moved 0.69 Å)"], "bonding": "shortest distance across 2.51 Å (Mg–P, the film's atom first); contacts within 1.17 times their covalent radii and 0.7 Å of both atoms' shortest: Mg–P 2.2 per nm² at 2.51–2.68 Å, As–In 2.2 per nm² at 2.78–2.84 Å, Ca–P 1.5 per nm² at 2.87–3.05 Å, Mg–In 1.5 per nm² at 2.98–3.01 Å, Ca–In 0.7 per nm² at 3.63 Å", "structure": {"cell_A": [[-7.969, 0.0, 0.0], [-3.985, -17.128, 0.0], [0.0, 0.0, 56.0]], "symbols": "Ga P In P Ga P In P Ga P In P Ga P In P Ga P In P Ga P In P Ga P In P Ga P In P Ga P In P Ga P In P Ga P In P Ga P In P Ga P In P Ga P In P Ga P In P Ga P In P Ga P In P Ga P In P Ga P In P Ga P In P Ga P In P Ga P In P Ga P In P Ga P In P Ga P In P Ga P In P Ga P In P Ga P In P Ga P In P Ga P In P Ga P In P Ga P In P Ga P In P Ga P In P Ga P In P Ga P In P Mg As Ca As Mg Mg As Ca As Mg Mg As Ca As Mg Mg As Ca As Mg Mg As Ca As Mg Mg As Ca As Mg Mg As Ca As Mg Mg As Ca As Mg Mg As Ca As Mg Mg As Ca As Mg Mg As Ca As Mg Mg As Ca As Mg Mg As Ca As Mg Mg As Ca As Mg Mg As Ca As Mg Mg As Ca As Mg Mg As Ca As Mg Mg As Ca As Mg Mg As Ca As Mg Mg As Ca As Mg Mg As Ca As Mg Mg As Ca As Mg Mg As Ca As Mg Mg As Ca As Mg", "substrate_atoms": 144, "positions_from_the_learned_potential_A": [[-5.98, -8.92, 7.37], [-7.97, -9.97, 6.67], [-7.97, -11.4, 8.81], [-5.98, -7.24, 8.99], [-5.97, -8.58, 10.96], [-7.97, -9.9, 10.89], [-7.97, -11.42, 12.92], [-5.98, -7.26, 12.92], [-5.98, -8.56, 14.91], [-7.97, -9.87, 14.91], [-7.97, -11.42, 16.9], [-5.98, -7.26, 16.9], [-5.98, -8.56, 18.89], [-7.97, -9.87, 18.89], [-7.97, -11.42, 20.89], [-5.98, -7.26, 20.89], [-5.98, -8.56, 22.88], [-7.97, -9.87, 22.88], [-7.96, -11.37, 24.93], [-5.96, -7.3, 24.89], [-5.83, -8.54, 26.93], [-7.91, -9.87, 27.06], [-8.23, -11.86, 28.63], [-5.63, -7.12, 28.81], [-5.98, -3.21, 7.37], [-7.97, -4.26, 6.67], [-7.97, -5.69, 8.81], [-5.98, -1.53, 8.99], [-5.97, -2.87, 10.96], [-7.97, -4.19, 10.89], [-7.97, -5.71, 12.92], [-5.98, -1.55, 12.92], [-5.98, -2.85, 14.91], [-7.97, -4.16, 14.91], [-7.97, -5.71, 16.9], [-5.98, -1.55, 16.9], [-5.98, -2.85, 18.89], [-7.97, -4.16, 18.89], [-7.97, -5.71, 20.89], [-5.98, -1.55, 20.89], [-5.98, -2.85, 22.88], [-7.97, -4.16, 22.88], [-7.97, -5.76, 24.83], [-5.98, -1.48, 24.76], [-5.96, -2.74, 26.72], [-7.9, -4.07, 26.73], [-7.7, -5.85, 28.41], [-6.0, -1.57, 28.71], [-9.97, -8.92, 7.37], [-3.99, -9.97, 6.67], [-3.98, -11.4, 8.81], [-1.99, -7.24, 8.99], [-9.96, -8.58, 10.96], [-3.98, -9.9, 10.89], [-3.98, -11.42, 12.92], [-1.99, -7.26, 12.92], [-1.99, -8.56, 14.91], [-3.98, -9.87, 14.91], [-3.98, -11.42, 16.9], [-1.99, -7.26, 16.9], [-1.99, -8.56, 18.89], [-3.98, -9.87, 18.89], [-3.98, -11.42, 20.89], [-1.99, -7.26, 20.89], [-1.99, -8.56, 22.88], [-3.98, -9.87, 22.88], [-3.99, -11.38, 24.93], [-2.0, -7.32, 24.91], [-9.89, -8.53, 27.0], [-3.93, -9.94, 27.09], [-4.41, -11.77, 28.88], [-1.81, -7.09, 28.88], [-2.0, -3.21, 7.37], [-3.99, -4.26, 6.67], [-3.98, -5.69, 8.81], [-1.99, -1.53, 8.99], [-1.99, -2.87, 10.96], [-3.98, -4.19, 10.89], [-3.98, -5.71, 12.92], [-1.99, -1.55, 12.92], [-1.99, -2.85, 14.91], [-3.98, -4.16, 14.91], [-3.98, -5.71, 16.9], [-1.99, -1.55, 16.9], [-1.99, -2.85, 18.89], [-3.98, -4.16, 18.89], [-3.98, -5.71, 20.89], [-1.99, -1.55, 20.89], [-1.99, -2.85, 22.88], [-3.98, -4.16, 22.88], [-3.97, -5.71, 24.89], [-1.98, -1.49, 24.79], [-1.9, -2.72, 26.78], [-3.92, -3.97, 26.74], [-3.67, -5.41, 28.7], [-1.92, -1.65, 28.85], [-5.98, -14.63, 7.37], [-7.97, -15.68, 6.67], [-7.97, -17.11, 8.81], [-5.98, -12.95, 8.99], [-5.97, -14.29, 10.96], [-7.97, -15.61, 10.89], [-3.98, 0.0, 12.92], [-5.98, -12.97, 12.92], [-5.98, -14.27, 14.91], [-7.97, -15.58, 14.91], [-3.98, 0.0, 16.9], [-5.98, -12.97, 16.9], [-5.98, -14.27, 18.89], [-7.97, -15.58, 18.89], [-3.98, 0.0, 20.89], [-5.98, -12.97, 20.89], [-5.98, -14.27, 22.88], [-7.97, -15.58, 22.88], [-7.97, -17.1, 24.88], [-5.99, -12.95, 24.86], [-6.1, -14.34, 26.78], [-8.1, -15.6, 26.9], [-3.93, -0.19, 28.78], [-6.28, -13.36, 28.89], [-9.97, -14.63, 7.37], [-3.99, -15.68, 6.67], [-3.98, -17.11, 8.81], [-9.96, -12.95, 8.99], [-9.96, -14.29, 10.96], [-3.98, -15.61, 10.89], [0.0, 0.0, 12.92], [-9.96, -12.97, 12.92], [-9.96, -14.27, 14.91], [-3.98, -15.58, 14.91], [0.0, 0.0, 16.9], [-9.96, -12.97, 16.9], [-9.96, -14.27, 18.89], [-3.98, -15.58, 18.89], [0.0, 0.0, 20.89], [-9.96, -12.97, 20.89], [-9.96, -14.27, 22.88], [-3.98, -15.58, 22.88], [-3.99, -17.1, 24.88], [-9.97, -12.93, 24.83], [-10.13, -14.3, 26.73], [-4.1, -15.63, 26.92], [-0.02, -0.01, 29.0], [-10.29, -13.23, 28.82], [-4.67, -4.84, 49.33], [-6.43, -3.02, 48.89], [-7.95, -5.78, 48.51], [-2.41, -4.21, 48.29], [-4.1, -2.38, 47.5], [-6.82, -3.19, 46.26], [-7.57, -5.66, 45.53], [-2.1, -4.12, 45.23], [-4.58, -2.56, 44.91], [-5.32, -5.02, 44.24], [-8.0, -5.84, 42.91], [-1.75, -4.02, 42.18], [-4.24, -2.45, 41.9], [-5.73, -5.17, 41.63], [-7.45, -3.34, 40.9], [-2.16, -4.16, 39.57], [-3.88, -2.34, 38.84], [-5.37, -5.06, 38.56], [-7.86, -3.49, 38.29], [-8.59, -5.95, 37.56], [-4.29, -2.49, 36.23], [-5.02, -4.93, 35.51], [-7.53, -3.39, 35.18], [-2.07, -1.83, 34.88], [-2.81, -4.32, 34.16], [-5.6, -5.18, 32.91], [-7.33, -3.37, 32.19], [-1.8, -1.89, 31.7], [-3.41, -4.6, 31.4], [-5.24, -2.76, 30.79], [-3.68, -9.12, 49.33], [-5.43, -7.3, 48.89], [-6.96, -10.07, 48.51], [-9.38, -8.49, 48.29], [-3.11, -6.67, 47.5], [-5.82, -7.48, 46.26], [-6.57, -9.95, 45.53], [-9.07, -8.4, 45.23], [-3.59, -6.84, 44.91], [-4.32, -9.3, 44.24], [-7.0, -10.12, 42.91], [-8.72, -8.3, 42.18], [-3.24, -6.73, 41.9], [-4.73, -9.45, 41.63], [-6.46, -7.63, 40.9], [-9.13, -8.44, 39.57], [-2.88, -6.62, 38.84], [-4.38, -9.34, 38.56], [-6.86, -7.77, 38.29], [-7.59, -10.24, 37.56], [-3.29, -6.77, 36.23], [-4.04, -9.26, 35.64], [-6.52, -7.65, 35.32], [-9.04, -6.11, 34.94], [-9.74, -8.6, 34.36], [-4.47, -9.42, 33.09], [-6.29, -7.65, 32.45], [-8.76, -6.19, 31.82], [-2.22, -8.79, 31.84], [-4.19, -7.3, 30.99], [-10.65, -13.4, 49.33], [-4.43, -11.58, 48.89], [-5.96, -14.35, 48.51], [-8.39, -12.77, 48.29], [-10.08, -10.95, 47.5], [-4.83, -11.76, 46.26], [-5.57, -14.23, 45.53], [-8.08, -12.69, 45.23], [-2.59, -11.12, 44.91], [-3.33, -13.58, 44.24], [-6.0, -14.4, 42.91], [-7.72, -12.58, 42.18], [-10.21, -11.02, 41.9], [-3.74, -13.73, 41.63], [-5.46, -11.91, 40.9], [-8.14, -12.73, 39.57], [-9.86, -10.91, 38.84], [-3.38, -13.62, 38.56], [-5.87, -12.06, 38.29], [-6.59, -14.52, 37.56], [-10.27, -11.05, 36.23], [-11.01, -13.54, 35.5], [-5.48, -11.96, 35.29], [-7.97, -10.41, 35.02], [-8.67, -12.86, 34.39], [-3.38, -13.65, 32.86], [-5.06, -11.78, 31.95], [-7.58, -10.19, 32.09], [-8.92, -12.9, 31.87], [-2.66, -11.17, 31.25], [-5.67, -0.55, 49.33], [-11.41, -15.86, 48.89], [-0.98, -1.5, 48.51], [-7.39, -17.06, 48.29], [-9.09, -15.23, 47.5], [-3.83, -16.04, 46.26], [-0.59, -1.38, 45.53], [-7.08, -16.97, 45.23], [-9.56, -15.4, 44.91], [-6.32, -0.74, 44.24], [-1.02, -1.55, 42.91], [-6.73, -16.86, 42.18], [-9.22, -15.3, 41.9], [-6.72, -0.88, 41.63], [-4.46, -16.19, 40.9], [-7.14, -17.01, 39.57], [-8.86, -15.19, 38.84], [-6.37, -0.78, 38.56], [-4.87, -16.34, 38.29], [-1.61, -1.67, 37.56], [-9.27, -15.33, 36.23], [-6.01, -0.64, 35.41], [-4.53, -16.28, 35.27], [-6.93, -14.69, 34.94], [-7.74, -17.09, 34.15], [-6.53, -0.82, 32.76], [-4.1, -16.11, 31.66], [-6.54, -14.5, 31.72], [-4.21, -0.02, 31.54], [-9.8, -15.1, 30.73]], "relaxed_positions_A": [[-5.98, -8.92, 7.37], [-7.97, -9.97, 6.67], [-7.97, -11.4, 8.81], [-5.98, -7.24, 8.99], [-5.97, -8.58, 10.96], [-7.97, -9.9, 10.89], [-7.97, -11.42, 12.92], [-5.98, -7.26, 12.92], [-5.98, -8.56, 14.91], [-7.97, -9.87, 14.91], [-7.97, -11.42, 16.9], [-5.98, -7.26, 16.9], [-5.98, -8.56, 18.89], [-7.97, -9.87, 18.89], [-7.97, -11.42, 20.89], [-5.98, -7.26, 20.89], [-5.98, -8.56, 22.88], [-7.97, -9.87, 22.88], [-7.96, -11.36, 24.94], [-5.96, -7.3, 24.89], [-5.84, -8.54, 26.94], [-7.91, -9.87, 27.08], [-8.21, -11.9, 28.62], [-5.63, -7.12, 28.81], [-5.98, -3.21, 7.37], [-7.97, -4.26, 6.67], [-7.97, -5.69, 8.81], [-5.98, -1.53, 8.99], [-5.97, -2.87, 10.96], [-7.97, -4.19, 10.89], [-7.97, -5.71, 12.92], [-5.98, -1.55, 12.92], [-5.98, -2.85, 14.91], [-7.97, -4.16, 14.91], [-7.97, -5.71, 16.9], [-5.98, -1.55, 16.9], [-5.98, -2.85, 18.89], [-7.97, -4.16, 18.89], [-7.97, -5.71, 20.89], [-5.98, -1.55, 20.89], [-5.98, -2.85, 22.88], [-7.97, -4.16, 22.88], [-7.98, -5.76, 24.84], [-5.98, -1.48, 24.76], [-5.96, -2.73, 26.73], [-7.9, -4.07, 26.74], [-7.7, -5.84, 28.43], [-6.01, -1.57, 28.71], [-9.97, -8.92, 7.37], [-3.99, -9.97, 6.67], [-3.98, -11.4, 8.81], [-1.99, -7.24, 8.99], [-9.96, -8.58, 10.96], [-3.98, -9.9, 10.89], [-3.98, -11.42, 12.92], [-1.99, -7.26, 12.92], [-1.99, -8.56, 14.91], [-3.98, -9.87, 14.91], [-3.98, -11.42, 16.9], [-1.99, -7.26, 16.9], [-1.99, -8.56, 18.89], [-3.98, -9.87, 18.89], [-3.98, -11.42, 20.89], [-1.99, -7.26, 20.89], [-1.99, -8.56, 22.88], [-3.98, -9.87, 22.88], [-3.99, -11.38, 24.95], [-2.0, -7.32, 24.92], [-9.9, -8.53, 27.01], [-3.94, -9.95, 27.1], [-4.4, -11.78, 28.91], [-1.82, -7.11, 28.89], [-2.0, -3.21, 7.37], [-3.99, -4.26, 6.67], [-3.98, -5.69, 8.81], [-1.99, -1.53, 8.99], [-1.99, -2.87, 10.96], [-3.98, -4.19, 10.89], [-3.98, -5.71, 12.92], [-1.99, -1.55, 12.92], [-1.99, -2.85, 14.91], [-3.98, -4.16, 14.91], [-3.98, -5.71, 16.9], [-1.99, -1.55, 16.9], [-1.99, -2.85, 18.89], [-3.98, -4.16, 18.89], [-3.98, -5.71, 20.89], [-1.99, -1.55, 20.89], [-1.99, -2.85, 22.88], [-3.98, -4.16, 22.88], [-3.97, -5.72, 24.9], [-1.99, -1.5, 24.79], [-1.9, -2.73, 26.79], [-3.92, -3.96, 26.74], [-3.67, -5.42, 28.71], [-1.92, -1.66, 28.85], [-5.98, -14.63, 7.37], [-7.97, -15.68, 6.67], [-7.97, -17.11, 8.81], [-5.98, -12.95, 8.99], [-5.97, -14.29, 10.96], [-7.97, -15.61, 10.89], [-3.98, 0.0, 12.92], [-5.98, -12.97, 12.92], [-5.98, -14.27, 14.91], [-7.97, -15.58, 14.91], [-3.98, 0.0, 16.9], [-5.98, -12.97, 16.9], [-5.98, -14.27, 18.89], [-7.97, -15.58, 18.89], [-3.98, 0.0, 20.89], [-5.98, -12.97, 20.89], [-5.98, -14.27, 22.88], [-7.97, -15.58, 22.88], [-7.98, -17.11, 24.88], [-5.99, -12.95, 24.87], [-6.1, -14.34, 26.78], [-8.1, -15.6, 26.89], [-3.93, -0.19, 28.78], [-6.26, -13.39, 28.91], [-9.97, -14.63, 7.37], [-3.99, -15.68, 6.67], [-3.98, -17.11, 8.81], [-9.96, -12.95, 8.99], [-9.96, -14.29, 10.96], [-3.98, -15.61, 10.89], [0.0, 0.0, 12.92], [-9.96, -12.97, 12.92], [-9.96, -14.27, 14.91], [-3.98, -15.58, 14.91], [0.0, 0.0, 16.9], [-9.96, -12.97, 16.9], [-9.96, -14.27, 18.89], [-3.98, -15.58, 18.89], [0.0, 0.0, 20.89], [-9.96, -12.97, 20.89], [-9.96, -14.27, 22.88], [-3.98, -15.58, 22.88], [-4.0, -17.11, 24.88], [-9.97, -12.93, 24.83], [-10.14, -14.31, 26.72], [-4.1, -15.65, 26.92], [-0.03, -0.0, 29.03], [-10.28, -13.25, 28.8], [-4.67, -4.84, 49.35], [-6.43, -3.02, 48.92], [-7.95, -5.78, 48.54], [-2.41, -4.21, 48.32], [-4.1, -2.38, 47.53], [-6.82, -3.19, 46.29], [-7.57, -5.66, 45.56], [-2.1, -4.12, 45.25], [-4.58, -2.56, 44.94], [-5.32, -5.02, 44.26], [-8.0, -5.83, 42.94], [-1.75, -4.02, 42.21], [-4.24, -2.45, 41.93], [-5.73, -5.17, 41.66], [-7.45, -3.34, 40.93], [-2.16, -4.16, 39.6], [-3.88, -2.34, 38.87], [-5.37, -5.06, 38.59], [-7.86, -3.49, 38.32], [-8.59, -5.95, 37.59], [-4.29, -2.49, 36.26], [-5.02, -4.93, 35.53], [-7.53, -3.39, 35.19], [-2.07, -1.82, 34.9], [-2.82, -4.32, 34.18], [-5.58, -5.18, 32.92], [-7.32, -3.37, 32.2], [-1.79, -1.87, 31.7], [-3.4, -4.58, 31.41], [-5.23, -2.76, 30.78], [-3.68, -9.12, 49.35], [-5.43, -7.3, 48.92], [-6.96, -10.07, 48.54], [-9.38, -8.49, 48.32], [-3.11, -6.66, 47.53], [-5.82, -7.48, 46.29], [-6.57, -9.95, 45.56], [-9.07, -8.4, 45.25], [-3.59, -6.84, 44.94], [-4.32, -9.3, 44.26], [-7.0, -10.12, 42.94], [-8.72, -8.3, 42.21], [-3.24, -6.73, 41.93], [-4.73, -9.45, 41.66], [-6.45, -7.63, 40.93], [-9.13, -8.44, 39.6], [-2.88, -6.62, 38.87], [-4.37, -9.34, 38.59], [-6.86, -7.77, 38.32], [-7.59, -10.24, 37.59], [-3.29, -6.77, 36.26], [-4.03, -9.26, 35.66], [-6.52, -7.65, 35.34], [-9.04, -6.1, 34.97], [-9.73, -8.6, 34.37], [-4.45, -9.4, 33.1], [-6.27, -7.64, 32.46], [-8.75, -6.17, 31.89], [-2.21, -8.75, 31.84], [-4.19, -7.29, 30.98], [-10.65, -13.4, 49.35], [-4.43, -11.58, 48.92], [-5.96, -14.35, 48.54], [-8.39, -12.77, 48.32], [-10.08, -10.95, 47.53], [-4.83, -11.76, 46.29], [-5.57, -14.23, 45.56], [-8.08, -12.69, 45.25], [-2.59, -11.12, 44.94], [-3.33, -13.58, 44.26], [-6.0, -14.4, 42.94], [-7.72, -12.58, 42.21], [-10.21, -11.02, 41.93], [-3.74, -13.73, 41.66], [-5.46, -11.91, 40.93], [-8.13, -12.73, 39.6], [-9.85, -10.91, 38.87], [-3.38, -13.62, 38.59], [-5.87, -12.06, 38.32], [-6.59, -14.52, 37.59], [-10.27, -11.05, 36.26], [-11.0, -13.55, 35.5], [-5.49, -11.96, 35.31], [-7.97, -10.4, 35.06], [-8.66, -12.85, 34.39], [-3.37, -13.64, 32.86], [-5.06, -11.77, 31.96], [-7.59, -10.18, 32.14], [-8.92, -12.88, 31.86], [-2.67, -11.14, 31.28], [-5.67, -0.55, 49.35], [-11.41, -15.86, 48.92], [-0.98, -1.5, 48.54], [-7.39, -17.06, 48.32], [-9.08, -15.23, 47.53], [-3.83, -16.04, 46.29], [-0.59, -1.38, 45.56], [-7.08, -16.97, 45.25], [-9.56, -15.4, 44.94], [-6.32, -0.74, 44.26], [-1.02, -1.55, 42.94], [-6.73, -16.86, 42.21], [-9.22, -15.3, 41.93], [-6.72, -0.88, 41.66], [-4.46, -16.19, 40.93], [-7.14, -17.01, 39.6], [-8.86, -15.19, 38.87], [-6.37, -0.78, 38.59], [-4.87, -16.34, 38.32], [-1.61, -1.67, 37.59], [-9.27, -15.33, 36.26], [-6.01, -0.64, 35.42], [-4.53, -16.28, 35.29], [-6.93, -14.68, 34.97], [-7.74, -17.09, 34.16], [-6.52, -0.82, 32.76], [-4.1, -16.11, 31.67], [-6.55, -14.49, 31.74], [-4.21, -0.0, 31.55], [-9.8, -15.09, 30.7]], "largest_force_eV_per_A": 0.028}, "run_times": ["structure search with the learned potential PET-MAD and D3 (264 atoms): 428 s on 16 vCPUs (AMD EPYC).", "r²SCAN+rVV10 potentials and edges of a bulk crystal in our DFT code, 2 runs (4 to 5 atoms): 5 to 8 s each on 16 vCPUs (AMD EPYC).", "HSE06 band edges of a bulk crystal in our DFT code, 2 runs (4 to 5 atoms): 8 s each on 16 vCPUs (AMD EPYC).", "r²SCAN+rVV10 relaxation of a slab in our DFT code, 5 runs (120 to 264 atoms): 155 to 2,383 s each on 16 vCPUs (AMD EPYC, Intel Xeon).", "r²SCAN+rVV10 single point of a slab in our DFT code, 2 runs (264 atoms): 347 to 394 s each on 60 vCPUs (AMD EPYC).", "r²SCAN+rVV10 single point of a slab in our DFT code, 3 runs (120 to 144 atoms): 207 to 226 s each on 16 vCPUs (AMD EPYC)."]}